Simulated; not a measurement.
{"formula": "CaLaAu", "space_group": "P-62m", "property": "plasma frequency and Fermi velocity", "method": {"name": "r²SCAN", "program": "The DFT code and BoltzTraP2 26.3.1", "known_error": "In our tests on 28 metals, its plasma frequencies missed the measured ones by 13% in the median and were mostly too high, most of all in the magnets Fe and FeSn, at 1.7 and 2.6 times the measured."}, "notes": ["BoltzTraP2 interpolated the bands from 190 irreducible k-points. The sums over the Fermi surface are at 300 K, without spin–orbit coupling. The plasma frequency is Drude's, unscreened. All electrons are taken to have one mean free path λ, which isn't calculated. Correlations that make electrons heavier are left out.", "These are the figures of the magnetic order that is given, and can change much with that order."], "caution": "The crystal's structure or ground state is in some doubt; see the notes after the results.", "values": {"plasma_frequency_eV": 2.47, "rms_fermi_velocity_1e5_m_per_s": 2.57, "resistivity_times_mean_free_path_1e-16_ohm_m2": 23.1, "lowest_plasma_frequency_eV": 2.23, "highest_plasma_frequency_eV": 2.89, "resistivity_times_mean_free_path_along_best_axis_1e-16_ohm_m2": 17.4, "resistivity_times_mean_free_path_along_worst_axis_1e-16_ohm_m2": 27.6, "spin_polarisation_of_current_percent": -1}, "structure": {"cell": {"a": 7.778, "c": 5.058}, "sites": [["Ca", "3f", 0.259, 0, 0], ["La", "3g", 0.5962, 0, 0.5], ["Au", "1b", 0, 0, 0.5], ["Au", "2c", "1/3", "2/3", 0]], "relaxed_in": "r²SCAN", "starting_structure": "a guess, made by putting other elements into another crystal's structure, and relaxing or resizing it with learned potentials"}, "ground_state": {"method": "r²SCAN", "program": "dft", "energy_above_hull_meV_per_atom": 71, "magnetic_order": "ferromagnetic", "kind_of_order_is_decided_in_this_method": false}, "notes_on_the_results": {"notes": ["The plasma frequency is 2.23 eV in the ab plane and 2.89 along c, with a root mean square of 2.47.", "The resistivity times λ is 27.6 × 10⁻¹⁶ Ω m² in the ab plane and 17.4 along c, with a harmonic mean of 23.1.", "The mean plasma frequency is 1.73 eV for the majority spin and 1.76 eV for the minority spin, which add in squares. In these sums the two spins have 0.63 and 0.41 states per eV and atom, with root-mean-square velocities of 2.32 and 2.93 × 10⁵ m/s. With one relaxation time, the current's spin polarisation is 1%, in favour of the minority spin.", "The remaining notes are on the crystal's structure and ground state.", "DFT often gives a metal weak moments that the real one lacks, so this one's may not be real.", "The moments vanish in a run with spin–orbit coupling, so the magnetic order that is given may exist only without it."]}, "run_times": {"this_property": ["r²SCAN single point with band energies, 5 runs (9 atoms, 490 k-points, spin-polarised): from 27 s (bands at 35 k-points) to 87 s (bands at 320 k-points) on 16 vCPUs (AMD EPYC), summing to 4.5 min.", "BoltzTraP2, band interpolation and Boltzmann transport, 3 runs (9 atoms): from 3 s (12 bands, 35 irreducible k-points) to 5 s (13 bands, 190 irreducible k-points) on 4 vCPUs (AMD EPYC), summing to 11 s.", "Together these used 73 vCPU-minutes."]}}